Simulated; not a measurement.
{"series": "Adsorption of the hydrides of Si, P, S and Cl on Si(111), with one CH₃ on each top Si atom", "what_changes": "the element", "about": "These values are gathered from the members' own records, and the series may have further members that aren't given here. A pair of members is compared in the methods that have both. The methods disagree on it if two put it in opposite orders, each by more than any stated margin, and it's otherwise too close to tell if one is within that margin. Signs are counted likewise. A percentage is null where the mean size is within the margin. Agreement between methods doesn't show that they're right.", "quantities": [{"quantity": "adsorption energy, in eV", "methods_and_checks": ["Plane-wave PAW DFT, with one adsorbate in a periodic slab's cell. A learned potential proposed the poses, r²SCAN+rVV10 relaxed the best, and the other functionals took its lowest structure, which they relaxed again on metals and left as it was elsewhere, so another form may be lower in them. Each value is for the lowest structure found in which the adsorbate stays whole, counted from the clean slab and the free adsorbate, and is negative for binding. A member that reacted in every start, or in effect in its lowest structure, is missing. Reactions weren't searched for and no barrier was calculated, so a member with no remark on a lower product may be only metastable too. Members can also differ in their cell, as each one's coverage shows, and unlike surfaces in their slab's thickness and in how fully they're ended."], "members": [{"member": "SiH4", "note": "0.9 per nm²; no bond to the surface; its class is unchecked against measurements", "r²SCAN+rVV10": -0.15, "rev-vdW-DF2": -0.14, "RPBE-D3": -0.15, "HSE06-D3": -0.18, "ωB97M-V": -0.17}, {"member": "PH3", "note": "0.9 per nm²; no bond to the surface; its class is unchecked against measurements", "r²SCAN+rVV10": -0.14, "rev-vdW-DF2": -0.14, "RPBE-D3": -0.14, "HSE06-D3": -0.17, "ωB97M-V": -0.16}, {"member": "H2S", "note": "0.9 per nm²; no bond to the surface; its class is unchecked against measurements", "r²SCAN+rVV10": -0.14, "rev-vdW-DF2": -0.13, "RPBE-D3": -0.14, "HSE06-D3": -0.16, "ωB97M-V": -0.14}, {"member": "HCl", "note": "0.9 per nm²; no bond to the surface; its class is unchecked against measurements", "r²SCAN+rVV10": -0.14, "rev-vdW-DF2": -0.13, "RPBE-D3": -0.15, "HSE06-D3": -0.15, "ωB97M-V": -0.13}], "agreement": {"margin": 0.05, "all methods": {"on_each_member's_sign": {"agree": 4, "disagree": 0}, "on_each_pair's_order": {"agree": 0, "disagree": 0, "too_close_to_tell": 6}}, "rev-vdW-DF2 against r²SCAN+rVV10": {"on_each_member's_sign": {"agree": 4, "disagree": 0}, "on_each_pair's_order": {"agree": 0, "disagree": 0, "too_close_to_tell": 6}, "mean_difference": 0.0075, "mean_absolute_difference_as_percent_of_the_mean_size": 5.3, "mean_absolute_difference_in_changes_between_members_as_percent_of_their_mean_size": null}, "RPBE-D3 against r²SCAN+rVV10": {"on_each_member's_sign": {"agree": 4, "disagree": 0}, "on_each_pair's_order": {"agree": 0, "disagree": 0, "too_close_to_tell": 6}, "mean_difference": -0.0025, "mean_absolute_difference_as_percent_of_the_mean_size": 1.8, "mean_absolute_difference_in_changes_between_members_as_percent_of_their_mean_size": null}, "HSE06-D3 against r²SCAN+rVV10": {"on_each_member's_sign": {"agree": 4, "disagree": 0}, "on_each_pair's_order": {"agree": 0, "disagree": 0, "too_close_to_tell": 6}, "mean_difference": -0.0225, "mean_absolute_difference_as_percent_of_the_mean_size": 15.8, "mean_absolute_difference_in_changes_between_members_as_percent_of_their_mean_size": null}, "ωB97M-V against r²SCAN+rVV10": {"on_each_member's_sign": {"agree": 4, "disagree": 0}, "on_each_pair's_order": {"agree": 0, "disagree": 0, "too_close_to_tell": 6}, "mean_difference": -0.0075, "mean_absolute_difference_as_percent_of_the_mean_size": 8.8, "mean_absolute_difference_in_changes_between_members_as_percent_of_their_mean_size": null}}}]}